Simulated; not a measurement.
{"property": "nucleation of a metal on a surface: a small cluster, flat against heaped", "metal": "W", "atoms": 4, "substrate": "β-Si₃N₄(10-10) with 4.5 NH₂ and 4.5 NH per nm²", "series": ["W clusters on β-Si₃N₄(10-10) with 4.5 NH₂ and 4.5 NH per nm², by the number of atoms", "Clusters of 4 atoms on β-Si₃N₄(10-10) with 4.5 NH₂ and 4.5 NH per nm², by the metal", "Clusters of 4 W atoms, by the substrate"], "slab": "The slab was cut from the bulk crystal, with six planes of Si. Its lowest layers are held at the bulk's places, and their cut bonds are capped with H. Its top was annealed with the learned potential PET-MAD-S 1.6, and r²SCAN+rVV10 then chose among several forms. Its cell has 120 atoms.", "method": "Plane-wave PAW DFT, with a dipole correction, a 2×2 k-mesh and 0.03 eV of Gaussian smearing, from which the energies are extrapolated to none. r²SCAN+rVV10 (cutoff 510 eV) chose the structures. PBEsol (510 eV) and rev-vdW-DF2 (510 eV) relaxed those again wherever they give a value, with no wider search. All are on r²SCAN+rVV10's lattice. HSE06+D3(BJ) (510 eV) gives single points on r²SCAN+rVV10's structures. In the DFT code each final energy had a search for lower electronic states with collinear spins, which doesn't try every magnetic order. There is no spin–orbit, zero-point or thermal term, and no vibrations were calculated. The free atom is in each method's lowest state, which needn't be the real atom's.", "search": "The learned potentials PET-MAD-S v1.6.0 and PET-OMat-S v1.0.0 (with D3) and a third one relaxed 466 random, grown and altered starts, and any that split or came within 4.3 Å of its periodic image was dropped. r²SCAN+rVV10 at 450 eV on a 1×1 k-mesh shifted off Γ began to relax 17 of their low structures, and went on with 7, of which 4 had the full settings. A potential also chose some of the relaxations' steps, but every structure here ends on DFT's own forces (at most 0.06 eV/Å, or 0.08 in the other relaxed methods).", "definitions": "A cluster is heaped if an atom sits on top of others, or stands over 1.2 Å above one and clearly further from the slab, so an upright one counts. Any other is called flat, and can be tilted, puckered or even three-dimensional. Either may be a saddle. One under which a bond of the slab has parted counts apart, as reacted. Reactions, alloying and defects weren't searched for. But for their difference, the energies are of the lower of flat and heaped, and a positive binding is a gain.", "known_errors": "This method missed our own marks against measurements. In r²SCAN+rVV10, dimers' binding on metals had a median error of 47% (0.09 eV; always guessing the measured median gives 34%), too strong in 6 of 14, with the right sign in 10 of 11 changes over 0.1 eV. Lone atoms' binding, nearly all on metals, had a median error of 26% (0.53 eV; always guessing the measured median gives 15%), too strong in 21 of 26, with the right sign in 48 of 62 changes over 0.1 eV. Whether the flat cluster of six is the lower gave the observed wetting in 50 of 59 pairs, and wrongly said 'wets' in 9 and 'does not wet' in 0, while guessing that metals alone are wetted gets 50. No nitride, silica or passivated face was among these. A search of twice the effort from another seed, on 25 random pairs of this sort, ended over 0.1 eV lower for 8 of 129 structures and as much higher for 1 (by at most 1.2 eV, or 11% of that one's binding against free atoms). It found 6 forms that the first hadn't, and missed 3. With a denser mesh (and a metal one layer thicker) or a wider sheet, the binding per atom of 12 clusters of four against free atoms moved by at most 0.09 eV (2%). Heaped less flat moved by at most 0.11 eV (10% of its mean size), but for one case whose new search missed the lowest heap, by 2.0 eV.", "doubts": ["Some of these results are doubtful; see the notes after them."], "note": "Its flat form's atoms differ in height by 1.1 Å, so that form isn't a level layer.", "energies_eV": {"heaped less flat, for the whole cluster (positive if flat is lower)": {"r²SCAN+rVV10": -0.32, "PBEsol": -0.27, "rev-vdW-DF2": -0.17, "HSE06+D3(BJ)": -0.33}, "binding per atom, against lone adatoms": {"r²SCAN+rVV10": 3.31, "PBEsol": 4.2, "rev-vdW-DF2": 3.84, "HSE06+D3(BJ)": 3.08}, "binding of the last atom, against a lone adatom": {"r²SCAN+rVV10": 4.89, "PBEsol": 5.82, "rev-vdW-DF2": 5.29}, "energy per atom over the bulk metal": {"r²SCAN+rVV10": 3.98, "PBEsol": 3.86, "rev-vdW-DF2": 3.68}, "binding per atom, against free atoms": {"r²SCAN+rVV10": 4.37, "PBEsol": 5.28, "rev-vdW-DF2": 5.05, "HSE06+D3(BJ)": 4.29}, "binding against two clusters, of 2 and 2 atoms": {"r²SCAN+rVV10": 5.34, "PBEsol": 5.56, "rev-vdW-DF2": 5.19, "HSE06+D3(BJ)": 4.81}}, "agreement_on_the_sign": {"heaped less flat, for the whole cluster (positive if flat is lower)": "all 4 methods agree", "binding per atom, against lone adatoms": "all 4 methods agree"}, "reacted_over_the_lowest_intact_in_r²SCAN+rVV10_eV": -0.94, "structures_in_r²SCAN+rVV10": {"surface_cell_ang": [[11.56, 0.0], [-1.57, 11.45]], "flat": {"shape": "planar", "raised_atoms": 0, "distances_between_neighbours_ang": [2.29, 2.29, 2.29, 2.29, 2.93, 3.29], "each_atom's_nearest_in_the_slab_ang": ["N 2.26", "H 2.42", "N 2.31", "N 2.27, H 2.40"], "heights_over_the_clean_slab's_highest_atom_but_H_ang": [1.16, 1.1, 1.09, 0.02], "largest_move_of_a_slab_atom_but_H_ang": 0.33, "bader_charge_e": 0.14, "atoms'_Hirshfeld_moments_muB": [-0.2, 0.0, -0.2, 0.3], "moment_of_the_cell_muB": 0.0, "highest_filled_and_lowest_empty_level_on_the_mesh_from_the_vacuum_eV": [-3.45, -2.52], "binding_within_the_cluster_lifted_off_and_frozen_eV": 12.93, "binding_of_that_frozen_cluster_to_the_slab_eV": 4.23, "distance_to_its_periodic_image_ang": 9.3, "atoms_from_its_middle_ang": ["W -1.00 -1.30 0.32", "W -1.10 0.98 0.26", "W 1.18 1.16 0.25", "W 0.92 -0.85 -0.82"], "nearest_slab_atoms_ang": ["N -2.49 -2.62 -0.77", "N 0.81 -0.77 -3.09", "N 2.31 2.89 -0.79", "H 0.00 -0.11 -2.91", "H -1.42 0.99 -2.14", "H -2.20 -3.56 -0.49", "H 3.26 2.76 -0.43", "H 3.70 0.44 -0.44", "H 1.91 3.74 -0.39", "H -3.44 -2.41 -0.44", "H -0.09 -3.92 -0.32", "H -0.23 3.88 -0.46", "H -4.08 -0.46 -0.30", "Si 1.96 0.37 -3.76", "H 3.16 -2.99 -2.14"]}, "heaped": {"shape": "three-dimensional", "raised_atoms": 1, "distances_between_neighbours_ang": [2.35, 2.36, 2.38, 2.5, 2.51, 2.55], "each_atom's_nearest_in_the_slab_ang": ["N 2.47, H 2.72, H 2.73, H 2.82", "H 2.27, N 2.34, N 2.42", "H 3.24", "H 2.39, N 2.42"], "heights_over_the_clean_slab's_highest_atom_but_H_ang": [0.78, -0.37, 1.95, 0.65], "largest_move_of_a_slab_atom_but_H_ang": 0.49, "bader_charge_e": 0.23, "atoms'_Hirshfeld_moments_muB": [0.1, 0.0, 0.0, -0.2], "moment_of_the_cell_muB": 0.0, "highest_filled_and_lowest_empty_level_on_the_mesh_from_the_vacuum_eV": [-3.3, -2.58], "binding_within_the_cluster_lifted_off_and_frozen_eV": 13.05, "binding_of_that_frozen_cluster_to_the_slab_eV": 4.43, "distance_to_its_periodic_image_ang": 9.3, "atoms_from_its_middle_ang": ["W 0.09 1.53 0.02", "W 0.83 -0.62 -1.12", "W 0.53 -0.47 1.20", "W -1.45 -0.43 -0.11"], "nearest_slab_atoms_ang": ["H -0.85 0.39 -2.26", "N -0.27 0.04 -3.08", "N -3.51 -1.56 -0.68", "N 1.90 -1.84 -2.93", "N 1.06 3.67 -0.71", "H 2.80 1.33 -0.24", "H 2.48 -2.44 -2.34", "H -3.28 -2.48 -0.29", "H 1.96 3.63 -0.23", "H -1.22 -3.32 -0.14", "H 0.46 4.41 -0.32", "N 2.39 0.92 -3.13", "H -2.37 1.72 -2.03", "H -4.38 -1.21 -0.28", "Si 0.77 1.29 -3.66", "Si 2.97 -0.64 -3.64", "N -2.09 -2.08 -2.98"]}, "reacted": {"shape": "three-dimensional", "distances_between_neighbours_ang": [2.34, 2.37, 2.44, 2.45, 2.45, 2.88], "each_atom's_nearest_in_the_slab_ang": ["H 1.78, N 2.50", "H 2.85, H 3.25", "N 2.40, H 2.74", "H 1.79, N 2.16, N 2.34"], "heights_over_the_clean_slab's_highest_atom_but_H_ang": [0.91, 1.89, 0.37, -0.51], "slab_bonds_parted": {"H–N": 1}, "largest_move_of_a_slab_atom_but_H_ang": 0.57, "bader_charge_e": 1.05, "atoms'_Hirshfeld_moments_muB": [0.7, 0.2, 0.0, 0.8], "moment_of_the_cell_muB": 2.0, "highest_filled_and_lowest_empty_level_on_the_mesh_from_the_vacuum_eV": [-3.27, -2.48], "distance_to_its_periodic_image_ang": 9.3, "atoms_from_its_middle_ang": ["W -0.13 1.60 0.25", "W 0.47 -0.48 1.22", "W -1.30 -0.48 -0.30", "W 0.96 -0.65 -1.18"], "nearest_slab_atoms_ang": ["H 0.98 1.14 -1.07", "N -0.14 -0.12 -2.96", "N 1.97 -1.98 -2.82", "N -3.39 -1.62 -0.64", "N 1.11 3.60 -0.60", "H -3.13 -2.52 -0.22", "N 2.46 0.78 -3.03", "H -2.21 1.56 -1.96", "H 2.60 -2.61 -2.30", "H 2.01 3.41 -0.16", "H 2.88 1.20 -0.16", "H -1.12 -3.40 -0.07", "H 0.65 4.42 -0.20", "Si 0.80 1.13 -3.57", "H -4.22 -1.25 -0.20", "Si 3.03 -0.76 -3.55", "N -2.02 -2.20 -2.91", "Si -3.61 -1.79 -2.38"]}}, "states_in_HSE06+D3(BJ)": {"flat": {"moment_of_the_cell_muB": 0.0, "highest_filled_and_lowest_empty_level_on_the_mesh_from_the_vacuum_eV": [-3.53, -2.25]}, "heaped": {"moment_of_the_cell_muB": 0.0, "highest_filled_and_lowest_empty_level_on_the_mesh_from_the_vacuum_eV": [-3.36, -2.32]}, "clean slab": {"band_edges_from_the_vacuum_on_a_2x2_mesh_through_Gamma_eV": [-5.44, -0.76]}, "D3's_part_of_heaped_less_flat_which_can_jump_with_coordination_eV": -0.04}, "lone_adatom": {"binding_against_the_free_atom_eV": {"r²SCAN+rVV10": 1.06, "PBEsol": 1.08, "rev-vdW-DF2": 1.22, "HSE06+D3(BJ)": 1.21}, "in_r²SCAN+rVV10": {"each_atom's_nearest_in_the_slab_ang": ["N 2.36, N 2.37, H 2.66, H 2.67"], "heights_over_the_clean_slab's_highest_atom_but_H_ang": [-0.38], "largest_move_of_a_slab_atom_but_H_ang": 0.37, "bader_charge_e": 0.02, "atoms'_Hirshfeld_moments_muB": [5.1], "moment_of_the_cell_muB": 6.0, "highest_filled_and_lowest_empty_level_on_the_mesh_from_the_vacuum_eV": [-2.84, -1.8]}}, "free_atom's_unpaired_electrons": {"r²SCAN+rVV10": 6.0, "PBEsol": 6.0, "rev-vdW-DF2": 6.0, "HSE06+D3(BJ)": 6.0}, "bulk_metal_cohesive_energy_eV": {"r²SCAN+rVV10": 8.35, "PBEsol": 9.14, "rev-vdW-DF2": 8.73}, "clean_slab_in_r²SCAN+rVV10": {"band_edges_from_the_vacuum_on_a_2x2_mesh_through_Gamma_eV": [-4.8, -0.71]}, "other_runs": "Those of the lone adatom, the clean slab and the other references are in this pair's record of two atoms, and each smaller cluster's in its own.", "notes_on_the_results": {"doubts": ["Under the lone adatom, a slab atom over 4.5 Å away moved by 1.4 Å, so its energy may include a change of the surface itself.", "Under the heaped cluster of 3, a slab atom over 4.5 Å away moved by 1.1 Å, so its energy may include a change of the surface itself.", "With 1, 3 and 4 W a reacted structure lies lower in r²SCAN+rVV10, so the intact ones that the energies use are only metastable."]}, "run_times": ["relaxations with a learned potential, and not DFT, 5 runs (124 atoms): 1 to 41 s each on one shared H100.", "search for a cluster's structures on the learned potential PET-MAD-S v1.6.0 (124 atoms): 1,744 s on 8 vCPUs (AMD EPYC).", "search for a cluster's structures on the learned potential PET-OMat-S v1.0.0 (124 atoms): 1,251 s on 8 vCPUs (AMD EPYC).", "r²SCAN+rVV10 points of a first look at a cluster, in the DFT code, 9 runs (124 atoms): 289 to 875 s each on 8 vCPUs (AMD EPYC, AMD EPYC 9755, Intel Xeon).", "r²SCAN+rVV10 points of a first look at a cluster (first steps chosen on PET-MAD-S v1.6.0, corrected to them), in the DFT code, 4 runs (124 atoms): 321 to 854 s each on 8 vCPUs (AMD EPYC, AMD EPYC 9755, Intel Xeon).", "r²SCAN+rVV10 points of a first look at a cluster (first steps chosen on PET-OMat-S v1.0.0, corrected to them), in the DFT code, 4 runs (124 atoms): 272 to 653 s each on 8 vCPUs (AMD EPYC, AMD EPYC 9755, Intel Xeon).", "r²SCAN+rVV10 points that relax a cluster, in the DFT code, 6 runs (124 atoms): 378 to 888 s each on 8 vCPUs (AMD EPYC 9755, Intel Xeon).", "r²SCAN+rVV10 points that relax a cluster (first steps chosen on PET-OMat-S v1.0.0, corrected to them), in the DFT code (124 atoms): 196 s on 8 vCPUs (AMD EPYC).", "r²SCAN+rVV10 points that relax a cluster, with the search for lower states, in the DFT code, 4 runs (124 atoms): 804 to 1,318 s each on 16 vCPUs (AMD EPYC, AMD EPYC 9755, Intel Xeon 6975P-C).", "PBEsol points that relax a cluster, with the search for lower states, in the DFT code, 2 runs (124 atoms): 409 to 488 s each on 16 vCPUs (AMD EPYC).", "rev-vdW-DF2 points that relax a cluster, with the search for lower states, in the DFT code, 2 runs (124 atoms): 459 to 643 s each on 16 vCPUs (AMD EPYC 9755, Intel Xeon 6975P-C).", "HSE06+D3(BJ) single point of a cluster on its slab, with the search for lower states, in the DFT code, 2 runs (124 atoms): 3,715 to 4,337 s each on 32 vCPUs (AMD EPYC 9755).", "r²SCAN+rVV10 single points of a cluster lifted off its slab, with the search for lower states, in the DFT code, 2 runs (4 atoms): 186 to 251 s each on 8 vCPUs (AMD EPYC)."]}